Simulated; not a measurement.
{"series": "Adsorption of compounds of B on hydroxylated monoclinic HfO₂(-111), with 2.3 terminal OH and 2.3 bridging OH per nm²", "what_changes": "the ligands", "about": "These values are gathered from the members' own records, and the series may have further members that aren't given here. A pair of members is compared in the methods that have both. The methods disagree on it if two put it in opposite orders, each by more than any stated margin, and it's otherwise too close to tell if one is within that margin. Signs are counted likewise. A percentage is null where the mean size is within the margin. Agreement between methods doesn't show that they're right.", "quantities": [{"quantity": "adsorption energy, in eV", "methods_and_checks": ["Plane-wave PAW DFT, with one adsorbate in a periodic slab's cell. A learned potential proposed the poses, r²SCAN+rVV10 relaxed the best, and the other functionals took its lowest structure, which they relaxed again on metals and left as it was elsewhere, so another form may be lower in them. Each value is for the lowest structure found in which the adsorbate stays whole, counted from the clean slab and the free adsorbate, and is negative for binding. A member that reacted in every start, or in effect in its lowest structure, is missing. Reactions weren't searched for and no barrier was calculated, so a member with no remark on a lower product may be only metastable too. Members can also differ in their cell, as each one's coverage shows, and unlike surfaces in their slab's thickness and in how fully they're ended."], "members": [{"member": "BH3", "note": "0.8 per nm²; B bonded to the surface's O at 1.50 Å; counted from the monomer, though its vapour can be largely dimers; its class is unchecked against measurements", "r²SCAN+rVV10": -2.06, "rev-vdW-DF2": -1.87, "RPBE-D3": -1.72, "HSE06-D3": -2.11, "ωB97M-V": -1.97}, {"member": "BF3", "note": "0.8 per nm²; B bonded to the surface's O at 1.45 Å; its class is unchecked against measurements", "r²SCAN+rVV10": -2.09, "rev-vdW-DF2": -1.7, "RPBE-D3": -1.33, "HSE06-D3": -1.93, "ωB97M-V": -2.09}, {"member": "BCl3", "note": "0.8 per nm²; Cl bonded to the surface's Hf at 2.62 Å, hydrogen-bonded, with 1 O–H bond of the slab opened; its class is unchecked against measurements", "r²SCAN+rVV10": -2.38, "rev-vdW-DF2": -2.06, "RPBE-D3": -1.85, "HSE06-D3": -2.5, "ωB97M-V": -2.46}, {"member": "BMe3", "note": "0.8 per nm²; B bonded to the surface's O at 1.64 Å; its class is unchecked against measurements", "r²SCAN+rVV10": -0.94, "rev-vdW-DF2": -0.76, "RPBE-D3": -0.76, "HSE06-D3": -1.04, "ωB97M-V": -1.0}], "agreement": {"margin": 0.05, "all methods": {"on_each_member's_sign": {"agree": 4, "disagree": 0}, "on_each_pair's_order": {"agree": 5, "disagree": 1}}, "rev-vdW-DF2 against r²SCAN+rVV10": {"on_each_member's_sign": {"agree": 4, "disagree": 0}, "on_each_pair's_order": {"agree": 5, "disagree": 0, "too_close_to_tell": 1}, "mean_difference": 0.27, "mean_absolute_difference_as_percent_of_the_mean_size": 14.5, "mean_absolute_difference_in_changes_between_members_as_percent_of_their_mean_size": 17.5}, "RPBE-D3 against r²SCAN+rVV10": {"on_each_member's_sign": {"agree": 4, "disagree": 0}, "on_each_pair's_order": {"agree": 5, "disagree": 0, "too_close_to_tell": 1}, "mean_difference": 0.452, "mean_absolute_difference_as_percent_of_the_mean_size": 24.2, "mean_absolute_difference_in_changes_between_members_as_percent_of_their_mean_size": 44.4}, "HSE06-D3 against r²SCAN+rVV10": {"on_each_member's_sign": {"agree": 4, "disagree": 0}, "on_each_pair's_order": {"agree": 5, "disagree": 0, "too_close_to_tell": 1}, "mean_difference": -0.0275, "mean_absolute_difference_as_percent_of_the_mean_size": 5.8, "mean_absolute_difference_in_changes_between_members_as_percent_of_their_mean_size": 20.5}, "ωB97M-V against r²SCAN+rVV10": {"on_each_member's_sign": {"agree": 4, "disagree": 0}, "on_each_pair's_order": {"agree": 5, "disagree": 0, "too_close_to_tell": 1}, "mean_difference": -0.0125, "mean_absolute_difference_as_percent_of_the_mean_size": 3.1, "mean_absolute_difference_in_changes_between_members_as_percent_of_their_mean_size": 13.1}}}]}